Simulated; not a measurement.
{"reaction": "WO2Cl2 + Al(C2H5)3 → WO2(C2H5)Cl + Al(C2H5)2Cl", "what": "Exchange of ligands in the gas: Cl on W changes places with C2H5 on the Al of Al(C2H5)3.", "about": "One reaction of two uncharged molecules in the gas. The first is a precursor for atomic layer or chemical vapour deposition, a fragment of one or the product of its earlier exchanges, and the other a co-reactant, etchant, by-product or radical that it may meet. Such reactions run where doses overlap, and are only analogues of those on a surface. The reaction was listed by rule, so the same pair may react faster in another way, and its molecules may never have been made. Each is taken as a monomer, though some, such as BH3 and many of Al's, dimerise. Formulas show which atoms are joined, and no multiple bonds.", "method": {"program": "PySCF 2.15.1, in Gaussian basis sets with density fitting. Elements beyond Kr have scalar-relativistic core potentials, and lighter ones no relativity.", "search": "The learned potential OrbMol-v2 searched each molecule's shapes, conformers and spins. It sought the path from random guesses with the bonds half made, and by drawing the free molecules together, and followed each saddle down on both sides. Isomers of one complex are taken to interconvert freely.", "structures": "The lowest few forms of each molecule and the lowest path's saddles were relaxed in ωB97X-D3(BJ), in def2-TZVP with def2-SVP on C and H. So were that path's intermediates, and the reactants' complex and the deepest one where the potential binds them by over 34 kJ/mol, in one whole spin. That functional also gave the harmonic vibrations (by finite differences), the dipoles, the Mayer bond orders and the Hirshfeld charges, whose free atoms are spherical, spin-restricted Hartree–Fock ones.", "energies": "Single points on those structures in def2-TZVPD, with no counterpoise correction. ωB97M-V is the main method, and each molecule has the spin that is lowest in it. Open shells are unrestricted, and so is a singlet saddle, pair's complex or molecule with a partly filled d shell, where ωB97X-D3(BJ) finds that lower. Those states were tested for stability only in that functional, from which the others start. The d⁰ molecules of Cr, Ru and Os were tested too, unless a doubt says otherwise, but are taken as open shells only where all four functionals prefer that by 8 kJ/mol or more, since exact exchange favours it. Other singlet molecules are restricted and untested. r²SCAN has no exact exchange, and usually puts barriers too low. Spin–orbit coupling is left out, but for the levels of free O, OH and halogen atoms, which are from separate first-order PBE0 runs in our DFT code.", "CCSD(T)": "On restricted Hartree–Fock orbitals with a frozen core, in def2-TZVPP, plus MP2's change on going to def2-QZVPP. It isn't extrapolated to a complete basis. Transition metals' outer s and p shells, and the d shells of Ga to Br and In to I, are correlated in these valence bases with no counterpoise correction, which overbinds their saddles and complexes (by up to 26 kJ/mol, or 39%, in a few tests in MP2).", "thermal_terms": "Ideal gases at 1 bar, of rigid rotors with unscaled harmonic vibrations, each in one conformer. The entropy of modes under about 100 cm⁻¹ is damped by Grimme's formula. All the methods share these terms."}, "known_errors": ["Against measurements on small molecules, ωB97M-V missed three of our five marks. Its reaction enthalpies are off by 7 kJ/mol on average (8%) in 27 cases with no transition metal, which passed, and by 20 (24%) in 14 with one, which missed. Its 16 rates of abstraction are off threefold on average, which passed. Its 12 other rates are off twentyfold, and their changes between like cases by 106%, which missed. The worst are its only two of transition metals: Ti(NMe2)4 with NH3 is ten million times too slow, for no known reason, and Fe(CO)4 with H2, which changes spin, 20,000 times too fast. Its 20 activation energies are off by 7 kJ/mol (42%), which missed. In that order CCSD(T), which lacks that Ti case, is off by 6%, 16%, elevenfold, eightfold and 21%. Four more cases have no calculated rate. Nearly all the rates are of silanes and germanes, and none is of Mo, W, Ru, Rh or Ir, nor of an exchange between centres, a silylation, an addition to an oxo or a transfer of O.", "In 47 random cases with a rate, most of them small, a separate search from other random starts gave one over ten times higher in 1 (2%), by 300,000 times, and over ten times lower in 2.", "DFT refines only the potential's lowest saddle for a stage, unless that fails. "], "molecules": {"WO2Cl2": {"spin": "singlet", "reacting_bonds": ["W–Cl 2.25 Å, order 1.09"], "charges_e": ["W +0.78"], "dipole_D": 1.84, "symmetry_number": 2}, "Al(C2H5)3": {"spin": "singlet", "reacting_bonds": ["Al–C 1.96 Å, order 1.03"], "charges_e": ["Al +0.57"], "dipole_D": 0.0, "symmetry_number": 3}, "WO2(C2H5)Cl": {"spin": "singlet", "reacting_bonds": ["W–C 2.10 Å, order 1.02"], "charges_e": ["W +0.78"], "dipole_D": 3.32, "symmetry_number": 1}, "Al(C2H5)2Cl": {"spin": "singlet", "reacting_bonds": ["Al–Cl 2.11 Å, order 1.14"], "charges_e": ["Al +0.56"], "dipole_D": 2.16, "symmetry_number": 2}}, "reaction_enthalpy_at_298_K_kJ_mol": {"ωB97M-V": -68.6, "PW6B95-D3(BJ)": -66.1, "PBE0-D3(BJ)": -66.3, "r²SCAN-D4": -63.6, "CCSD(T)": -69.1, "range": "5.5 kJ/mol, 8% of their mean size", "signs": "agree"}, "of_which_zero_point_kJ_mol": 2.1, "reaction_entropy_at_298_K_J_mol_K": 12.0, "ωB97M-V_reaction_free_energy_at_1_bar_kJ_mol": {"100 °C": -73.2, "200 °C": -74.7, "300 °C": -76.1, "400 °C": -77.6}, "paths": [{"whole_spin": "singlet", "tries": 152, "path": "The lowest found, which DFT didn't confirm whole, so it has no rate. A lower one may exist.", "stages": [{"no_saddle_in_DFT": "The potential has one between the reactants' complex and the products' complex. DFT converged no saddle from it.", "electronic_energy_of_the_potentials_saddle_over_the_free_reactants_kJ_mol": {"ωB97M-V": -55.8, "PW6B95-D3(BJ)": -67.0, "PBE0-D3(BJ)": -58.7, "r²SCAN-D4": -63.1, "range": "11.2 kJ/mol, 18% of their mean size", "signs": "agree"}}], "lowest_complexes_found": [{"what": "the products' complex", "enthalpy_over_the_free_reactants_at_298_K_kJ_mol": {"ωB97M-V": -192.7, "PW6B95-D3(BJ)": -196.8, "PBE0-D3(BJ)": -189.7, "r²SCAN-D4": -187.1, "range": "9.7 kJ/mol, 5% of their mean size", "signs": "agree"}, "entropy_at_298_K_J_mol_K": -197.3, "parting": ["W–Cl 2.68 Å, order 0.45", "Al–C 4.09 Å, order 0.00"], "forming": ["W–C 2.10 Å, order 1.06", "Al–Cl 2.29 Å, order 0.63"], "other_bonds_between_the_two": ["O–Al 1.87 Å, order 0.64"], "charge_on_the_first_reactants_atoms_e": -0.08}]}], "run_times": ["search over shapes, conformers and spins, with the learned potential OrbMol-v2, 4 runs (5 to 22 atoms): 15 to 98 s each on 4 vCPUs (AMD EPYC, Intel Xeon).", "ωB97X-D3(BJ) relaxations and vibrations, and single points in four functionals, in PySCF, 4 runs (5 to 22 atoms): 180 to 856 s each on 8 vCPUs (AMD EPYC).", "search for a reaction's path, with the learned potential OrbMol-v2 (27 atoms): 1,661 s on 16 vCPUs (Intel Xeon).", "ωB97X-D3(BJ) saddle search and vibrations, and single points in four functionals, in PySCF (27 atoms): 20,477 s on 16 vCPUs (Intel Xeon).", "ωB97X-D3(BJ) relaxation of a complex, its vibrations, and single points in four functionals, in PySCF, 2 runs (27 atoms): 2,895 to 3,403 s each on 16 vCPUs (AMD EPYC).", "CCSD(T) in a triple-zeta basis, and MP2 in that and a quadruple-zeta one, in PySCF (5 atoms): 248 s on 8 vCPUs (AMD EPYC).", "CCSD(T) in a triple-zeta basis, and MP2 in that and a quadruple-zeta one, in PySCF (22 atoms): 1,993 s on 32 vCPUs (AMD EPYC).", "CCSD(T) in a triple-zeta basis, and MP2 in that and a quadruple-zeta one, in PySCF, 2 runs (11 to 16 atoms): 795 to 927 s each on 16 vCPUs (AMD EPYC)."]}